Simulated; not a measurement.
{"formula": "Y4Ni3Sn", "space_group": "Pmm2", "property": "Bader charges", "method": {"name": "r²SCAN, with Bader's analysis of the density", "program": "our DFT code", "known_error": "In our tests on over 100 crystals, our DFT code's and VASP's mean charges of an element differed by 0.01 e in the median, and by about 0.3 e at most, in perchlorates, where our DFT code's match a calculation with all the electrons."}, "notes": ["A Bader charge is not an oxidation state: in a salt it's usually smaller, and in an alloy it also counts how the atoms share the space.", "Our own script averages the atoms' charges, and gives any maximum of the density on a bond between two like atoms of a non-metal or metalloid to those atoms.", "Electrons between the atoms, as in an electride, count as an atom's unless the density has a maximum there.", "The values leave out spin–orbit coupling."], "values": {"mean_charges_e": {"Y": 1.52, "Ni": -1.49, "Sn": -1.6}, "mean_basin_volumes_Å3": {"Y": 17.4, "Ni": 24.7, "Sn": 32.8}}, "structure": {"cell": {"a": 4.014, "b": 4.243, "c": 10.372}, "sites": [["Y", "1a", 0, 0, 0], ["Y", "1b", 0, 0.5, 0.311], ["Y", "1c", 0.5, 0, 0.5136], ["Y", "1d", 0.5, 0.5, 0.7766], ["Ni", "1a", 0, 0, 0.711], ["Ni", "1b", 0, 0.5, 0.5891], ["Ni", "1c", 0.5, 0, 0.2392], ["Sn", "1d", 0.5, 0.5, 0.0826]], "relaxed_in": "r²SCAN", "starting_structure": "a guess, made by putting other elements into a known structure and scaling its cell"}, "ground_state": {"method": "r²SCAN", "program": "our DFT code", "energy_above_hull_meV_per_atom": 96, "magnetic_order": "none"}, "run_times": {"this_property": ["Our DFT code, r²SCAN single point with Bader charges (8 atoms, 480 k-points): 54 s on 4 vCPUs (AMD EPYC)."]}}